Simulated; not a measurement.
{"formula": "Zn3Al2Cr12Se24", "space_group": "I-4m2", "property": "effective masses", "method": {"name": "r²SCAN without spin–orbit coupling or phonons, as the bare bands' conductivity masses, averaged over each edge's carriers at 300 K", "program": "The DFT code and BoltzTraP2 26.3.1", "known_error": "We have no test on magnets or on bands as narrow as its holes', whose masses depend strongly on the functional, and whose real carriers often hop as small polarons."}, "notes": ["A carrier's mass is the harmonic mean over directions.", "The distance to the next band is the least at one k-point, among the states within 0.1 eV of the edge.", "A density-of-states mass is that of one band with both spins which would hold as many carriers.", "Spin–orbit coupling splits a degenerate valence top, and can make the holes' density-of-states mass lighter.", "The moments are held in their order, which a real crystal may have lost at 300 K. Another order, even of nearly the same energy, can halve or double a heavy mass.", "The calculated cell is nearly 3 copies of a smaller one. That folds the bands, so the next band can be the same one, brought from another wavevector.", "The remaining notes are on the crystal's structure and ground state.", "r²SCAN can choose the wrong magnetic order, or give one to a crystal that really has none."], "caution": "The crystal's structure or ground state is in some doubt; see the notes after the results.", "structure": {"cell": {"a": 7.442, "c": 31.547}, "sites": [["Zn", "2a", 0, 0, 0], ["Zn", "4f", 0, 0.5, 0.0829], ["Al", "4e", 0, 0, 0.3312], ["Cr", "8i", 0.2379, 0, 0.7928], ["Cr", "8i", 0.2465, 0, 0.1266], ["Cr", "8i", 0.2498, 0, 0.4582], ["Se", "8i", 0.2313, 0, 0.5382], ["Se", "8i", 0.2307, 0, 0.8723], ["Se", "8i", 0.2334, 0, 0.2054], ["Se", "8i", 0.2665, 0, 0.7113], ["Se", "8i", 0.2643, 0, 0.3768], ["Se", "8i", 0.2694, 0, 0.0452]], "relaxed_in": "r²SCAN", "starting_structure": "a guess, made by putting other elements into another crystal's structure, and relaxing or resizing it with learned potentials"}, "values": {"electron_mass_mₑ": 0.45, "electron_masses_by_direction_mₑ": {"in the ab plane": 0.41, "along c": 0.55}, "electron_density_of_states_mass_mₑ": 0.27, "effective_density_of_conduction_states_at_300_K_per_cm3": 3.5e+18, "distance_to_the_next_conduction_band_of_its_spin_eV": 0.05, "distance_to_the_conduction_bottom_of_the_other_spin_eV": 0.1, "hole_mass_mₑ": 6.5, "hole_masses_by_direction_mₑ": {"in the ab plane": 5.0, "along c": 18}, "hole_density_of_states_mass_mₑ": 5.9, "effective_density_of_valence_states_at_300_K_per_cm3": 3.6e+20, "distance_to_the_next_valence_band_of_its_spin_eV": 0.0, "distance_to_the_valence_top_of_the_other_spin_eV": 0.15}, "ground_state": {"method": "r²SCAN", "program": "dft", "energy_above_hull_meV_per_atom": 4, "magnetic_order": "ferromagnetic"}, "notes_on_the_results": {"notes": ["Two bands of one spin meet at the valence top, to within 5 meV.", "The remaining notes are on the crystal's structure and ground state.", "Without a U, the gap in r²SCAN of a compound with moments on an open d shell can be several times too narrow."]}, "run_times": {"this_property": ["r²SCAN single point with band energies, 10 runs (41 atoms, 64 k-points, spin-polarised): from 1.8 min (bands at 12 k-points) to 21 min (bands at 160 k-points) on 16 vCPUs (Intel Xeon), summing to 95 min.", "BoltzTraP2, band interpolation and Boltzmann transport (41 atoms, 23 bands, 284 irreducible k-points): 9 s on 4 vCPUs (Intel Xeon).", "Together these used 25 vCPU-hours."]}}